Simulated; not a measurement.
{"series": "Diffusion of C along grain boundaries of Au (fcc)", "what_changes": "the boundary", "about": "These values are gathered from the members' own records, and the series may have further members that aren't given here. A pair of members is compared in the methods that have both. The methods disagree on it if two put it in opposite orders, each by more than any stated margin, and it's otherwise too close to tell if one is within that margin. Signs are counted likewise. A percentage is null where the mean size is within the margin. Agreement between methods doesn't show that they're right.", "quantities": [{"quantity": "activation energy in the easiest direction, in eV", "methods_and_checks": ["r²SCAN forms and saddles in the DFT code, from a learned potential's search, with the other methods as single points on those structures, scaled to their own lattices. They're at 0 K, with one defect in a small periodic cell. Each activation energy counts from the lowest state in its own cell, so a boundary that binds the mover can have a higher one than the crystal and still carry more. H, B, C, N and O were made to travel only as interstitials. This sort missed its lab check, of activation energies in metals. Differences between guests in one metal were off by 0.41 eV, or 148% of their measured size. Differences between metals' self-diffusion were off by 0.50 eV, or 54% of their measured size. Most guests' measurements are of the triple product, which includes segregation, and were compared with the route's top over the guest in the perfect crystal. The median of three of our higher-energy boundaries stood for a polycrystal. Each was taken in its easiest direction, though a real polycrystal needs the harder ones too."], "members": [{"member": "Σ11 (113)[1-10] symmetric tilt boundary", "note": "For C as an interstitial, at the boundary: at its highest point along [1-10] the two sides have sheared by 0.5 Å, which one defect couldn't do to a wide boundary, so that barrier may depend on the cell's width.", "r²SCAN": 0.6, "PBEsol": 0.73, "RPBE": 0.5}, {"member": "Σ9 (114)[1-10] symmetric tilt boundary", "r²SCAN": 0.22, "PBEsol": 0.26, "RPBE": 0.22}, {"member": "Σ9 (221)[1-10] symmetric tilt boundary", "r²SCAN": 0.43, "PBEsol": 0.41, "RPBE": 0.45}, {"member": "Σ5 (001) twist boundary", "note": "For C on a site, at the boundary: in its lowest form the two sides have sheared by 0.4 Å, which one defect couldn't do to a wide boundary, so its energy depends on the cell's coverage.", "r²SCAN": 0.38, "PBEsol": 0.38, "RPBE": 0.39}, {"member": "Σ7 (321)[-111] symmetric tilt boundary", "r²SCAN": 0.67, "PBEsol": 0.7, "RPBE": 0.62}, {"member": "Σ5 (210)[001] symmetric tilt boundary", "r²SCAN": 0.37, "PBEsol": 0.31, "RPBE": 0.39}, {"member": "Σ5 (310)[001] symmetric tilt boundary", "r²SCAN": 0.56, "PBEsol": 0.47, "RPBE": 0.56}], "agreement": {"margin": 0.05, "all methods": {"on_each_member's_sign": {"agree": 7, "disagree": 0}, "on_each_pair's_order": {"agree": 15, "disagree": 1, "too_close_to_tell": 5}}, "PBEsol against r²SCAN": {"on_each_member's_sign": {"agree": 7, "disagree": 0}, "on_each_pair's_order": {"agree": 16, "disagree": 0, "too_close_to_tell": 5}, "mean_difference": 0.00429, "mean_absolute_difference_as_percent_of_the_mean_size": 11.5, "mean_absolute_difference_in_changes_between_members_as_percent_of_their_mean_size": 45.7}, "RPBE against r²SCAN": {"on_each_member's_sign": {"agree": 7, "disagree": 0}, "on_each_pair's_order": {"agree": 17, "disagree": 0, "too_close_to_tell": 4}, "mean_difference": -0.0143, "mean_absolute_difference_as_percent_of_the_mean_size": 6.2, "mean_absolute_difference_in_changes_between_members_as_percent_of_their_mean_size": 25.6}}}, {"quantity": "segregation energy of the lowest state, in eV (negative where it's bound)", "methods_and_checks": ["r²SCAN forms and saddles in the DFT code, from a learned potential's search, with the other methods as single points on those structures, scaled to their own lattices. They're at 0 K, with one defect in a small periodic cell. Each activation energy counts from the lowest state in its own cell, so a boundary that binds the mover can have a higher one than the crystal and still carry more. H, B, C, N and O were made to travel only as interstitials. This sort missed its lab check, of activation energies in metals. Differences between guests in one metal were off by 0.41 eV, or 148% of their measured size. Differences between metals' self-diffusion were off by 0.50 eV, or 54% of their measured size. Most guests' measurements are of the triple product, which includes segregation, and were compared with the route's top over the guest in the perfect crystal. The median of three of our higher-energy boundaries stood for a polycrystal. Each was taken in its easiest direction, though a real polycrystal needs the harder ones too."], "members": [{"member": "Σ11 (113)[1-10] symmetric tilt boundary", "note": "For C as an interstitial, at the boundary: at its highest point along [1-10] the two sides have sheared by 0.5 Å, which one defect couldn't do to a wide boundary, so that barrier may depend on the cell's width.", "r²SCAN": -0.55, "PBEsol": -0.72, "RPBE": -0.43}, {"member": "Σ9 (114)[1-10] symmetric tilt boundary", "r²SCAN": -0.53, "PBEsol": -0.7, "RPBE": -0.44}, {"member": "Σ9 (221)[1-10] symmetric tilt boundary", "r²SCAN": -0.58, "PBEsol": -0.73, "RPBE": -0.5}, {"member": "Σ5 (001) twist boundary", "note": "For C on a site, at the boundary: in its lowest form the two sides have sheared by 0.4 Å, which one defect couldn't do to a wide boundary, so its energy depends on the cell's coverage.", "r²SCAN": -0.59, "PBEsol": -0.74, "RPBE": -0.5}, {"member": "Σ7 (321)[-111] symmetric tilt boundary", "r²SCAN": -0.76, "PBEsol": -0.95, "RPBE": -0.63}, {"member": "Σ5 (210)[001] symmetric tilt boundary", "r²SCAN": -0.68, "PBEsol": -0.84, "RPBE": -0.59}, {"member": "Σ5 (310)[001] symmetric tilt boundary", "r²SCAN": -0.88, "PBEsol": -1.01, "RPBE": -0.77}], "agreement": {"margin": 0.05, "all methods": {"on_each_member's_sign": {"agree": 7, "disagree": 0}, "on_each_pair's_order": {"agree": 14, "disagree": 0, "too_close_to_tell": 7}}, "PBEsol against r²SCAN": {"on_each_member's_sign": {"agree": 7, "disagree": 0}, "on_each_pair's_order": {"agree": 15, "disagree": 0, "too_close_to_tell": 6}, "mean_difference": -0.16, "mean_absolute_difference_as_percent_of_the_mean_size": 24.5, "mean_absolute_difference_in_changes_between_members_as_percent_of_their_mean_size": 15.3}, "RPBE against r²SCAN": {"on_each_member's_sign": {"agree": 7, "disagree": 0}, "on_each_pair's_order": {"agree": 15, "disagree": 0, "too_close_to_tell": 6}, "mean_difference": 0.101, "mean_absolute_difference_as_percent_of_the_mean_size": 15.5, "mean_absolute_difference_in_changes_between_members_as_percent_of_their_mean_size": 14.6}}}, {"quantity": "activation energy in the easiest direction less the perfect crystal's, in eV", "methods_and_checks": ["r²SCAN forms and saddles in the DFT code, from a learned potential's search, with the other methods as single points on those structures, scaled to their own lattices. They're at 0 K, with one defect in a small periodic cell. Each activation energy counts from the lowest state in its own cell, so a boundary that binds the mover can have a higher one than the crystal and still carry more. H, B, C, N and O were made to travel only as interstitials. This sort missed its lab check, of activation energies in metals. Differences between guests in one metal were off by 0.41 eV, or 148% of their measured size. Differences between metals' self-diffusion were off by 0.50 eV, or 54% of their measured size. Most guests' measurements are of the triple product, which includes segregation, and were compared with the route's top over the guest in the perfect crystal. The median of three of our higher-energy boundaries stood for a polycrystal. Each was taken in its easiest direction, though a real polycrystal needs the harder ones too."], "members": [{"member": "Σ11 (113)[1-10] symmetric tilt boundary", "note": "For C as an interstitial, at the boundary: at its highest point along [1-10] the two sides have sheared by 0.5 Å, which one defect couldn't do to a wide boundary, so that barrier may depend on the cell's width.", "r²SCAN": 0.08, "PBEsol": 0.22, "RPBE": 0.01}, {"member": "Σ9 (114)[1-10] symmetric tilt boundary", "r²SCAN": -0.31, "PBEsol": -0.25, "RPBE": -0.27}, {"member": "Σ9 (221)[1-10] symmetric tilt boundary", "r²SCAN": -0.09, "PBEsol": -0.11, "RPBE": -0.04}, {"member": "Σ5 (001) twist boundary", "note": "For C on a site, at the boundary: in its lowest form the two sides have sheared by 0.4 Å, which one defect couldn't do to a wide boundary, so its energy depends on the cell's coverage.", "r²SCAN": -0.14, "PBEsol": -0.14, "RPBE": -0.1}, {"member": "Σ7 (321)[-111] symmetric tilt boundary", "r²SCAN": 0.14, "PBEsol": 0.19, "RPBE": 0.12}, {"member": "Σ5 (210)[001] symmetric tilt boundary", "r²SCAN": -0.16, "PBEsol": -0.21, "RPBE": -0.11}, {"member": "Σ5 (310)[001] symmetric tilt boundary", "r²SCAN": 0.04, "PBEsol": -0.05, "RPBE": 0.07}], "agreement": {"margin": 0.05, "all methods": {"on_each_member's_sign": {"agree": 4, "disagree": 0, "too_close_to_tell": 3}, "on_each_pair's_order": {"agree": 14, "disagree": 1, "too_close_to_tell": 6}}, "PBEsol against r²SCAN": {"on_each_member's_sign": {"agree": 6, "disagree": 0, "too_close_to_tell": 1}, "on_each_pair's_order": {"agree": 16, "disagree": 0, "too_close_to_tell": 5}, "mean_difference": 0.0129, "mean_absolute_difference_as_percent_of_the_mean_size": 42.7, "mean_absolute_difference_in_changes_between_members_as_percent_of_their_mean_size": 48.8}, "RPBE against r²SCAN": {"on_each_member's_sign": {"agree": 4, "disagree": 0, "too_close_to_tell": 3}, "on_each_pair's_order": {"agree": 16, "disagree": 0, "too_close_to_tell": 5}, "mean_difference": 0.0171, "mean_absolute_difference_as_percent_of_the_mean_size": 31.3, "mean_absolute_difference_in_changes_between_members_as_percent_of_their_mean_size": 25.4}}}, {"quantity": "activation energy of that mover's dilute flux in the easiest direction less the perfect crystal's, in eV (with the segregation energy counted)", "methods_and_checks": ["r²SCAN forms and saddles in the DFT code, from a learned potential's search, with the other methods as single points on those structures, scaled to their own lattices. They're at 0 K, with one defect in a small periodic cell. Each activation energy counts from the lowest state in its own cell, so a boundary that binds the mover can have a higher one than the crystal and still carry more. H, B, C, N and O were made to travel only as interstitials. This sort missed its lab check, of activation energies in metals. Differences between guests in one metal were off by 0.41 eV, or 148% of their measured size. Differences between metals' self-diffusion were off by 0.50 eV, or 54% of their measured size. Most guests' measurements are of the triple product, which includes segregation, and were compared with the route's top over the guest in the perfect crystal. The median of three of our higher-energy boundaries stood for a polycrystal. Each was taken in its easiest direction, though a real polycrystal needs the harder ones too."], "members": [{"member": "Σ11 (113)[1-10] symmetric tilt boundary", "note": "For C as an interstitial, at the boundary: at its highest point along [1-10] the two sides have sheared by 0.5 Å, which one defect couldn't do to a wide boundary, so that barrier may depend on the cell's width.", "r²SCAN": -0.47, "PBEsol": -0.5, "RPBE": -0.42}, {"member": "Σ9 (114)[1-10] symmetric tilt boundary", "r²SCAN": -0.84, "PBEsol": -0.96, "RPBE": -0.71}, {"member": "Σ9 (221)[1-10] symmetric tilt boundary", "r²SCAN": -0.67, "PBEsol": -0.84, "RPBE": -0.54}, {"member": "Σ5 (001) twist boundary", "note": "For C on a site, at the boundary: in its lowest form the two sides have sheared by 0.4 Å, which one defect couldn't do to a wide boundary, so its energy depends on the cell's coverage.", "r²SCAN": -0.73, "PBEsol": -0.88, "RPBE": -0.6}, {"member": "Σ7 (321)[-111] symmetric tilt boundary", "r²SCAN": -0.62, "PBEsol": -0.77, "RPBE": -0.51}, {"member": "Σ5 (210)[001] symmetric tilt boundary", "r²SCAN": -0.84, "PBEsol": -1.05, "RPBE": -0.7}, {"member": "Σ5 (310)[001] symmetric tilt boundary", "r²SCAN": -0.84, "PBEsol": -1.07, "RPBE": -0.7}], "agreement": {"margin": 0.05, "all methods": {"on_each_member's_sign": {"agree": 7, "disagree": 0}, "on_each_pair's_order": {"agree": 16, "disagree": 0, "too_close_to_tell": 5}}, "PBEsol against r²SCAN": {"on_each_member's_sign": {"agree": 7, "disagree": 0}, "on_each_pair's_order": {"agree": 16, "disagree": 0, "too_close_to_tell": 5}, "mean_difference": -0.151, "mean_absolute_difference_as_percent_of_the_mean_size": 21.2, "mean_absolute_difference_in_changes_between_members_as_percent_of_their_mean_size": 46.5}, "RPBE against r²SCAN": {"on_each_member's_sign": {"agree": 7, "disagree": 0}, "on_each_pair's_order": {"agree": 17, "disagree": 0, "too_close_to_tell": 4}, "mean_difference": 0.119, "mean_absolute_difference_as_percent_of_the_mean_size": 16.6, "mean_absolute_difference_in_changes_between_members_as_percent_of_their_mean_size": 19.2}}}]}